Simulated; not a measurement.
{"property": "nucleation of a metal on a surface: a small cluster, flat against heaped", "metal": "W", "atoms": 2, "substrate": "Ru(0001)", "series": ["W clusters on Ru(0001), by the number of atoms", "Clusters of 2 atoms on Ru(0001), by the metal", "Clusters of 2 W atoms, by the substrate"], "slab": "The slab was cut from the bulk crystal, and its lowest 32 atoms are held. Its cell has 64 atoms.", "method": "Plane-wave PAW DFT, with a dipole correction, a 3×3 k-mesh and 0.15 eV of Gaussian smearing, from which the energies are extrapolated to none. r²SCAN+rVV10 (cutoff 450 eV) chose the structures. RPBE (420 eV) and PBEsol (420 eV) relaxed those again wherever they give a value, with no wider search. Each of these has its own lattice constant, with r²SCAN+rVV10's c/a. In the DFT code each final energy had a search for lower electronic states with collinear spins, which doesn't try every magnetic order. There is no spin–orbit, zero-point or thermal term, and no vibrations were calculated. The free atom is in each method's lowest state, which needn't be the real atom's.", "search": "The learned potentials PET-MAD-S v1.6.0 and PET-OMat-S v1.0.0 (with D3) relaxed 200 random, grown and altered starts, and any that split or came within 4.3 Å of its periodic image was dropped. r²SCAN+rVV10 at 450 eV on a 2×2 k-mesh shifted off Γ began to relax 1 of their low structures, and went on with 1, of which 1 had the full settings. A potential also chose some of the relaxations' steps, but every structure here ends on DFT's own forces (at most 0.06 eV/Å, or 0.08 in the other relaxed methods).", "definitions": "A cluster is heaped if an atom sits on top of others, or stands over 1.2 Å above one and clearly further from the slab, so an upright one counts. Any other is called flat, and can be tilted, puckered or even three-dimensional. Either may be a saddle. One under which a bond of the slab has parted counts apart, as reacted. Reactions, alloying and defects weren't searched for. But for their difference, the energies are of the lower of flat and heaped, and a positive binding is a gain.", "known_errors": "This method missed our own marks against measurements. In r²SCAN+rVV10, dimers' binding on metals had a median error of 47% (0.09 eV; always guessing the measured median gives 34%), too strong in 6 of 14, with the right sign in 10 of 11 changes over 0.1 eV. Lone atoms' binding, nearly all on metals, had a median error of 26% (0.53 eV; always guessing the measured median gives 15%), too strong in 21 of 26, with the right sign in 48 of 62 changes over 0.1 eV. Whether the flat cluster of six is the lower gave the observed wetting in 50 of 59 pairs, and wrongly said 'wets' in 9 and 'does not wet' in 0, while guessing that metals alone are wetted gets 50. No nitride, silica or passivated face was among these. A search of twice the effort from another seed, on 25 random pairs of this sort, ended over 0.1 eV lower for 8 of 129 structures and as much higher for 1 (by at most 1.2 eV, or 11% of that one's binding against free atoms). It found 6 forms that the first hadn't, and missed 3. With a denser mesh (and a metal one layer thicker) or a wider sheet, the binding per atom of 12 clusters of four against free atoms moved by at most 0.09 eV (2%). Heaped less flat moved by at most 0.11 eV (10% of its mean size), but for one case whose new search missed the lowest heap, by 2.0 eV.", "energies_eV": {"binding per atom, against lone adatoms": {"r²SCAN+rVV10": -0.13, "RPBE": -0.12, "PBEsol": -0.11}, "binding of the last atom, against a lone adatom": {"r²SCAN+rVV10": -0.25, "RPBE": -0.24, "PBEsol": -0.21}, "energy per atom over the bulk metal": {"r²SCAN+rVV10": 1.64, "RPBE": 1.46, "PBEsol": 1.59}, "binding per atom, against free atoms": {"r²SCAN+rVV10": 6.71, "RPBE": 6.19, "PBEsol": 7.55}}, "agreement_on_the_sign": {"binding per atom, against lone adatoms": "all 3 methods agree"}, "forms_not_found": {"heaped": "The potentials' search gave no heaped structure, so DFT tried none."}, "structures_in_r²SCAN+rVV10": {"surface_cell_ang": [[10.79, 0.0], [5.39, 9.34]], "flat": {"shape": "a line", "raised_atoms": 0, "distances_between_neighbours_ang": [2.94], "each_atom's_nearest_in_the_slab_ang": ["Ru 2.30, Ru 2.35, Ru 2.42", "Ru 2.30, Ru 2.34, Ru 2.42"], "heights_over_the_clean_slab's_highest_atom_but_H_ang": [1.79, 1.79], "largest_move_of_a_slab_atom_but_H_ang": 0.17, "bader_charge_e": 0.89, "atoms'_Hirshfeld_moments_muB": [0.0, 0.0], "moment_of_the_cell_muB": 0.0, "work_function_eV": 4.08, "binding_within_the_cluster_lifted_off_and_frozen_eV": 1.79, "binding_of_that_frozen_cluster_to_the_slab_eV": 11.63, "distance_to_its_periodic_image_ang": 7.8, "atoms_from_its_middle_ang": ["W -1.47 0.00 0.00", "W 1.47 0.00 0.00"], "nearest_slab_atoms_ang": ["Ru -1.36 1.58 -1.67", "Ru 1.37 1.58 -1.67", "Ru 2.79 -0.94 -1.70", "Ru -2.79 -0.94 -1.70", "Ru 0.00 -0.95 -1.67"]}}, "lone_adatom": {"binding_against_the_free_atom_eV": {"r²SCAN+rVV10": 6.83, "RPBE": 6.31, "PBEsol": 7.65}, "in_r²SCAN+rVV10": {"each_atom's_nearest_in_the_slab_ang": ["Ru 2.33, Ru 2.33, Ru 2.33"], "heights_over_the_clean_slab's_highest_atom_but_H_ang": [1.72], "largest_move_of_a_slab_atom_but_H_ang": 0.15, "bader_charge_e": 0.51, "atoms'_Hirshfeld_moments_muB": [0.0], "moment_of_the_cell_muB": 0.0, "work_function_eV": 4.49}}, "free_atom's_unpaired_electrons": {"r²SCAN+rVV10": 6.0, "RPBE": 6.0, "PBEsol": 6.0}, "bulk_metal_cohesive_energy_eV": {"r²SCAN+rVV10": 8.35, "RPBE": 7.65, "PBEsol": 9.14}, "clean_slab_in_r²SCAN+rVV10": {"work_function_eV": 5.15}, "run_times": ["search for a cluster's structures on the learned potential PET-MAD-S v1.6.0, 2 runs (65 to 66 atoms): 101 to 354 s each on 8 vCPUs (AMD EPYC, Intel Xeon).", "search for a cluster's structures on the learned potential PET-OMat-S v1.0.0, 2 runs (65 to 66 atoms): 124 to 231 s each on 8 vCPUs (AMD EPYC).", "r²SCAN+rVV10 points of a first look at a cluster (first steps chosen on PET-MAD-S v1.6.0, corrected to them), in the DFT code, 3 runs (65 to 66 atoms): 282 to 370 s each on 8 vCPUs (AMD EPYC, Intel Xeon).", "r²SCAN+rVV10 points that relax a cluster, with the search for lower states (first steps chosen on PET-MAD-S v1.6.0, corrected to them), in the DFT code, 2 runs (65 to 66 atoms): 1,350 to 1,352 s each on 16 vCPUs (AMD EPYC).", "RPBE points that relax a cluster, with the search for lower states (first steps chosen on PET-MAD-S v1.6.0, corrected to them), in the DFT code, 2 runs (65 to 66 atoms): 255 to 318 s each on 16 vCPUs (AMD EPYC).", "PBEsol points that relax a cluster, with the search for lower states (first steps chosen on PET-MAD-S v1.6.0, corrected to them), in the DFT code, 2 runs (65 to 66 atoms): 282 to 329 s each on 16 vCPUs (AMD EPYC).", "r²SCAN+rVV10 single points of a cluster lifted off its slab, with the search for lower states, in the DFT code (2 atoms): 57 s on 8 vCPUs (AMD EPYC).", "r²SCAN+rVV10 relaxation of a bulk metal in the DFT code, 2 runs (1 to 2 atoms): 9 to 12 s each on 8 vCPUs (AMD EPYC).", "r²SCAN+rVV10 relaxation of a clean slab (64 atoms): 989 s on 16 vCPUs (AMD EPYC).", "test of whether clusters break a slab's bonds, on the learned potential PET-MAD-S v1.6.0 (68 atoms): 105 s on 4 vCPUs (AMD EPYC).", "test of whether clusters break a slab's bonds, on the learned potential PET-OMat-S v1.0.0 (68 atoms): 64 s on 4 vCPUs (AMD EPYC).", "r²SCAN+rVV10 points of a first look at a cluster (first steps chosen on PET-OMat-S v1.0.0, corrected to them), in the DFT code (65 atoms): 363 s on 8 vCPUs (AMD EPYC).", "RPBE relaxation of a bulk metal in the DFT code, 2 runs (1 to 2 atoms): 7 to 8 s each on 8 vCPUs (AMD EPYC).", "RPBE relaxation of a clean slab, 2 runs (64 atoms): 16 to 204 s each on 16 vCPUs (AMD EPYC).", "PBEsol relaxation of a bulk metal in the DFT code, 2 runs (1 to 2 atoms): 8 s each on 8 vCPUs (AMD EPYC).", "PBEsol relaxation of a clean slab, 2 runs (64 atoms): 16 to 181 s each on 16 vCPUs (AMD EPYC).", "r²SCAN+rVV10 single point of a clean slab, with the search for lower states, in the DFT code (64 atoms): 909 s on 16 vCPUs (AMD EPYC).", "r²SCAN+rVV10 states of a free atom in the DFT code (1 atoms): 31 s on 8 vCPUs (AMD EPYC).", "RPBE single point of a clean slab, with the search for lower states, in the DFT code (64 atoms): 220 s on 16 vCPUs (AMD EPYC).", "RPBE states of a free atom in the DFT code (1 atoms): 13 s on 8 vCPUs (AMD EPYC).", "PBEsol single point of a clean slab, with the search for lower states, in the DFT code (64 atoms): 203 s on 16 vCPUs (AMD EPYC).", "PBEsol states of a free atom in the DFT code (1 atoms): 13 s on 8 vCPUs (AMD EPYC)."]}